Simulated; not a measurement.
{"formula": "CaNbF6", "space_group": "P-1", "property": "magnetic ordering temperature, exchange couplings and magnons", "method": {"name": "r²SCAN fit to collinear orders' energies, with a classical Monte Carlo", "program": "The DFT code and UppASD 6.0.2", "known_error": "On insulators in our tests, it came within a quarter of the measured ordering temperature for 8 of 17, and was mostly too high."}, "notes": ["These values belong to the calculated collinear order, which may well not be the real one, and another order would have others.", "The couplings are from the energies of collinear orders, with the relaxed crystal held. 17 runs were made, in cells of up to 32 atoms. The k-meshes have 32 to 64 points.", "The Curie–Weiss temperature is much rougher than an ordering temperature, and can have the wrong sign where couplings compete.", "A coupling's neighbours are the number of such pairs that an atom of its first site has, on average.", "With the same couplings, quantum spins S would have mean-field and Curie–Weiss temperatures (S + 1)/S times as large as these classical ones.", "The remaining notes are on the crystal's structure and ground state.", "The crystal's structure is within 0.1 Å of space group C2/m.", "r²SCAN can choose the wrong magnetic order, or give one to a crystal that really has none."], "caution": "The crystal's structure or ground state is in some doubt; see the notes after the results.", "values": {"curie_temperature_K": 0.83, "mean_field_temperature_K": 1.2, "curie_weiss_temperature_K": 1.2, "model_keeps_the_order": true, "magnon_bandwidth_meV": 1.1, "spin_wave_stiffness_meV_Å2": 2.3, "exchange_stiffness_pJ_per_m": 0.01, "mean_spins_with_what_they_induce_μB": {"Nb": 1.0}, "chief_couplings": [{"pair": "Nb–Nb", "distance_Å": 5.86, "neighbours": 6, "J_meV": 0.05}, {"pair": "Nb–Nb", "distance_Å": 6.09, "neighbours": 4, "J_meV": 0.01}, {"pair": "Nb–Nb", "distance_Å": 8.45, "neighbours": 2, "J_meV": -0.01}]}, "structure": {"cell": {"a": 5.858, "b": 5.866, "c": 5.868, "alpha": 62.59, "beta": 62.58, "gamma": 62.62}, "sites": [["Ca", "1a", 0, 0, 0], ["Nb", "1h", 0.5, 0.5, 0.5], ["F", "2i", 0.2578, 0.7441, 0.2747], ["F", "2i", 0.2614, 0.2718, 0.7525], ["F", "2i", 0.2731, 0.7369, 0.7321]], "relaxed_in": "r²SCAN", "starting_structure": "a guess, made by putting other elements into another crystal's structure, and relaxing or resizing it with learned potentials"}, "ground_state": {"method": "r²SCAN", "program": "dft", "energy_above_hull_meV_per_atom": 28, "magnetic_order": "ferromagnetic", "kind_of_order_is_decided_in_this_method": false}, "notes_on_the_results": {"notes": ["They are fitted to E = −Σ J e·e over pairs of unit vectors, so a positive J favours parallel spins. There are 7 couplings, out to 8.5 Å, which take in those of longer bonds. Of the couplings, 1 is too small to tell from none, and taken as none. The fit has no separate term for 2 bonds within that reach, the shortest at 8.46 Å, so their couplings are either missing or taken in by others. The fit misses the energies by 0.01 meV per spin, where those energies span 0.27 meV per spin.", "All of one atom's couplings add up to: Nb +0.31 meV.", "In the model this order is stable against every small turn, so no spiral, canting or other order lies lower.", "The magnons are from linear spin-wave theory without anisotropy. Their stiffness is the geometric mean of three principal values that run from 0.78 to 6.2 meV Å².", "The remaining notes are on the crystal's structure and ground state.", "The crystal's relaxation began in space group R-3 with 8 atoms in the primitive cell, and didn't keep that symmetry.", "The magnetic order is undecided, since the lowest states are too close to rank with confidence.", "The gap depends on the order: in r²SCAN and on the same k-points, another state, with opposed spins and no net moment, has a gap that is 0.05 eV wider.", "Without a U, the gap in r²SCAN of a compound with moments on an open d shell can be several times too narrow."]}, "run_times": {"this_property": ["r²SCAN single point, 17 runs (spin-polarised): from 10 s (16 atoms, 64 k-points) to 27 s (32 atoms, 36 k-points) on 16 vCPUs (AMD EPYC), summing to 5.4 min.", "UppASD, classical Heisenberg Monte Carlo temperature scan with the model's ground state and spin waves (2 spins and 12 couplings per cell, supercells of some thousands of spins): 27 s on 16 vCPUs (AMD EPYC).", "Together these used 94 vCPU-minutes."]}}